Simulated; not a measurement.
{"title": "Electromigration barriers: the Ru antisite with a vacancy in RuAl", "crystal": {"formula": "RuAl", "structure": "CsCl type", "space group": "Pm-3m (221)", "r²SCAN conventional cell's edges in Å, and its angles": [2.983, 2.983, 2.983, 90.0, 90.0, 90.0]}, "method": "Plane-wave PAW DFT in our DFT code, in a periodic cell of 108 sites, at the perfect crystal's lattice at 0 K, with no spin–orbit coupling or zero-point energy. The learned potential PET-MAD proposed the starting structures, and gives none of the values. Structures and vibrations are r²SCAN's, without spin, with 0.25 eV of Gaussian smearing and k-points about 0.25 Å⁻¹ apart. Energies are single points on an interpolated mesh that is three times as fine, extrapolated from 0.15 eV of smearing to none, each with a search for lower electronic and magnetic states at 0.35 Å⁻¹. PBEsol and RPBE take those structures, scaled to their own volumes of the crystal. The smooth cutoff's middle is 450 eV in r²SCAN and 360 eV in the others. Each energy is corrected to zero pressure, by r²SCAN's stress and bulk modulus.", "lab_check": "This method missed its lab check. The main method differed from the measured values of 12 energies of vacancies' formation and migration by 12% on average; 5 elements' activation energies of self-diffusion by 3% on average; 5 elements' diffusion coefficients at high temperatures by a factor of 6.9 on average (all too low); 7 tracers' activation energies in compounds by 27% on average (5 too high); and 4 tracers' diffusion coefficients in compounds by a factor of 110 on average (all too low). Those are in Al, Co, Cu, Mo, MoSi2, Ni2Si, Ni3Al, NiAl, TiAl and W, and we found no firm value for Ru, Rh or Ir. Only the compounds' tracers were outside our limits. Compounds were taken as exactly stoichiometric, though a slight excess of one element can move their energies by more than these misses.", "our_tests": "In r²SCAN, in five or six crystals of high symmetry, cells of over twice the size moved 24 single defects' formation energies by 2% on average (0.13 eV at most), and 10 vacancies' barriers by 2% (0.08 eV). One of those cells' 9 searches for an interstitial missed its lowest form, by 0.2 eV. Denser k-points moved such energies by under 1% on average, and prefactors by up to threefold. A second search, on another potential, repeated 20 of 20 defects' barriers, and VASP's single points differed on 13 by under 1% on average (0.04 eV at most). A search can still miss a lower form or route. ", "about": "As this defect travels it carries 2 Al atoms the other way and 1 Ru atom with it. A migration barrier is the highest saddle of the lowest route found on which the defect advances without end, over the lowest form that has the same atoms, which needn't lie on that route. How much it carries depends on its number too, so the activation energy adds its formation energy, with atoms taken from or given to the bulk. That is an effective energy at 300 °C, with the chemical potentials that the bulk's single defects set at the exact composition. Rates are from classical harmonic transition-state theory, with the forms in equilibrium with each other, and are poor for barriers under about 0.15 eV. All methods use r²SCAN's vibrations of all the free atoms, in which any mode under 1.0 THz counts as that, but for a saddle's unstable one. Diffusion is that of a walk on the listed hops. A hop with no prefactor of its own takes that of r²SCAN's limiting one, and a form with no vibrations of its own takes the entropy of r²SCAN's lowest. The walk's count of parallel paths can be threefold off. The temperatures stand for a working chip, an accelerated test and the hottest step in making its wiring, at zero pressure. The current's force isn't calculated here. Lengths are in Å, volumes in Å³, charges in e and moments in μB. Bader charges are rough, and are left out where the program found their basins unstable. In r²SCAN the Ru antisite with a vacancy rests at 0 K as Ru vacancy and 2 × Ru on Al's site, which is 1.27 eV lower, and its barrier counts from there.", "search": {"about": "The potential tried hops of near atoms of either element into an empty site, and of two in a chain where one alone fell back. The defect had to stay within about 5 Å across, with at most three further misplaced atoms or empty sites. It sought no saddle over 7 eV. r²SCAN screened the likely hops by single points, and refined the lowest routes by climbing-image elastic bands.", "on the potential": {"forms": 142, "elastic bands": 312}, "in r²SCAN": {"single points": 42, "relaxations": 3, "elastic bands": 2}}, "effective formation energy of its lowest form, eV": {"r²SCAN": 3.1, "PBEsol": 2.95, "RPBE": 2.82, "spread": "0.28 eV, or 9% of their mean size"}, "binding energy of form 1 against its parts far apart (Ru vacancy and 2 × Ru on Al's site), in eV, positive if bound": {"r²SCAN": 0.36, "PBEsol": 0.93, "RPBE": 0.7}, "supercell": [[8.9491, 8.9491, 0.0], [8.9491, 0.0, 8.9491], [8.9491, -8.9491, 0.0]], "perfect crystal, in r²SCAN": {"Al": {"mean Bader charge": 2.12, "mean Bader volume": 4.7}, "Ru": {"mean Bader charge": -2.12, "mean Bader volume": 21.8}}, "forms, with energies over each method's lowest": [{"form": 1, "energy, eV": {"r²SCAN": 0.0, "PBEsol": 0.0, "RPBE": 0.0}, "in r²SCAN": {"parts": [{"part": "Ru vacancy", "neighbours": {"Ru": "2 at 2.33, 2 at 2.97, 2 at 2.99, 2 at 3.05", "Al": "4 at 2.57, 2 at 2.58"}, "neighbours in the perfect cell": {"Al": "8 at 2.58", "Ru": "6 at 2.98"}, "neighbours' mean Bader charges": {"Ru": -1.46, "Al": 2.04}}, {"part": "Ru on Al's site", "neighbours": {"Ru": "3 at 2.54, 2 at 2.60, 2 at 2.69, 1 at 2.71", "Al": "2 at 2.86, 2 at 3.14"}, "Bader charge": -0.07, "Bader volume": 15.5, "moment": 0.68}, {"part": "Ru on Al's site", "neighbours": {"Ru": "3 at 2.54, 2 at 2.60, 2 at 2.69, 1 at 2.71", "Al": "2 at 2.86, 2 at 3.14"}, "Bader charge": -0.07, "Bader volume": 15.5, "moment": -0.68}], "the parts' distances from each other, from an antisite's lattice site": [2.58, 2.58, 2.98], "structure": {"elements, in order": "Al52Ru55", "positions": [[4.4641, -1.4754, 1.487], [13.4344, -7.4572, 4.4998], [13.4343, -4.4495, 1.4919], [7.4636, -4.4782, 1.4875], [7.4597, -1.4937, 1.5018], [7.4764, -1.4871, 4.4839], [7.4561, 1.4907, 1.4905], [7.4516, 1.4872, 4.471], [16.4046, -7.4472, 7.4555], [7.4515, 4.4709, 1.4874], [16.3927, -4.4896, 4.4595], [16.4046, -1.4935, 1.5019], [10.4302, -4.4495, 1.4919], [10.4307, -4.4701, 4.4791], [10.443, -1.4891, 1.4933], [10.4353, -1.4955, 4.4697], [10.4503, -1.4976, 7.4514], [10.4378, 1.4948, 1.4948], [10.4316, 1.5055, 4.4749], [10.4512, 1.487, 7.4734], [10.4316, 4.475, 1.5057], [10.45, 4.4698, 4.4697], [19.3522, -4.4368, 7.4247], [10.4513, 7.4737, 1.4871], [19.3523, -1.5245, 4.5125], [13.4336, -4.4702, 4.4789], [13.429, -4.4793, 7.4536], [13.4213, -1.4892, 1.4932], [13.4291, -1.4955, 4.4697], [13.4139, -1.4976, 7.4514], [13.4264, 1.4948, 1.4949], [13.4326, 1.5056, 4.475], [13.4131, 1.4871, 7.4733], [13.4326, 4.475, 1.5056], [13.4143, 4.4698, 4.4697], [13.4612, 4.5124, 7.4247], [13.4611, 7.4248, 4.5124], [22.3729, -1.4882, 7.461], [16.3878, -4.4652, 7.4619], [16.388, -1.4871, 4.4838], [16.4181, -1.5043, 7.4449], [16.4085, 1.4904, 1.4908], [16.4128, 1.4874, 4.4709], [16.4088, 1.5019, 7.4555], [16.4206, 4.4596, 4.4595], [16.4254, 4.4838, 7.462], [16.3953, 7.4449, 7.4449], [19.3895, -1.4882, 7.4609], [19.3791, 1.492, 4.4998], [19.3921, 1.4932, 7.4601], [19.3844, 4.4698, 7.4536], [22.3703, 1.4933, 7.4602], [0.0178, 0.0101, 0.01], [2.9831, -2.9926, 0.0028], [4.2821, 1.3714, 1.3715], [2.9831, -0.0283, 3.047], [2.9831, 3.0469, -0.0286], [5.9744, -5.9647, -0.0013], [5.9473, -2.9525, 0.0033], [5.9745, -2.9778, 2.9849], [5.9483, 0.0101, 0.01], [5.9397, 0.0011, 2.9817], [5.9731, -0.0004, 5.9676], [5.9394, 2.9816, 0.0013], [5.8866, 2.9194, 2.9195], [5.9732, 5.9675, -0.0004], [8.9755, -5.9674, 0.0011], [9.0284, -6.0295, 2.9196], [8.942, -2.9817, -0.0004], [8.9466, -2.9932, 2.9838], [8.9509, -2.9859, 5.9632], [8.9394, 0.0015, 0.0016], [8.9408, -0.0014, 2.9844], [8.9677, 0.0032, 5.9966], [8.9409, 2.9845, -0.0014], [8.927, 2.9865, 2.9865], [8.9407, 2.9848, 5.9713], [8.9678, 5.9967, 0.0034], [8.9406, 5.9713, 2.9849], [11.9321, -5.9812, 2.9681], [11.9321, -5.9655, 5.9492], [11.9321, -2.9925, -0.0031], [11.9321, -3.0, 2.9837], [11.9322, -2.9745, 5.9746], [11.9321, 0.0049, 0.0049], [11.9322, 0.0039, 2.9859], [11.9321, 0.0028, 5.9563], [11.9321, 2.986, 0.004], [11.9321, 2.9859, 2.986], [11.932, 2.972, 6.0121], [11.9322, 6.0121, 2.9719], [11.9322, 5.9653, 5.9653], [14.9177, -5.9653, 5.956], [14.9178, -2.9933, 2.9838], [14.9133, -2.9859, 5.9632], [14.9249, 0.0015, 0.0016], [14.9234, -0.0013, 2.9844], [14.8966, 0.0033, 5.9966], [14.9373, 2.9865, 2.9865], [14.9237, 2.9849, 5.9712], [14.9357, 5.957, 5.957], [17.8777, -2.9921, 5.957], [17.9249, 0.0011, 2.9817], [17.891, -0.0004, 5.9675], [17.8956, 2.9838, 5.956], [20.8813, -0.003, 5.9566], [10.6332, -7.5773, 1.3711]]}}}, {"form": 2, "energy, eV": {"r²SCAN": 1.12, "PBEsol": 1.16, "RPBE": 1.12}, "in r²SCAN": {"parts": ["Ru vacancy", "Al on Ru's site", {"part": "Ru on Al's site", "moment": -0.25}, {"part": "Ru on Al's site", "moment": 0.65}, {"part": "Ru on Al's site", "moment": 0.65}], "the parts' distances from each other, from an antisite's lattice site": [2.98, 2.58, 2.58, 2.58, 2.58, 2.58, 2.58, 2.98, 2.98, 4.22]}}, {"form": 3, "energy, eV": {"r²SCAN": 1.27, "PBEsol": 1.47, "RPBE": 1.24}, "in r²SCAN": {"parts": ["Al vacancy", {"part": "Ru on Al's site", "moment": 1.15}], "the parts' distances from each other, from an antisite's lattice site": [2.98]}}], "hops, with energies likewise": [{"hop": 1, "from form": 1, "to form": 3, "moves": ["Ru goes 2.28 Å along about ⟨111⟩, from Al's site to Ru's site"], "saddle, eV": {"r²SCAN": 2.17, "PBEsol": 2.27, "RPBE": 2.02}}, {"hop": 2, "from form": 1, "to form": 2, "moves": ["Al goes 2.64 Å along about ⟨1-11⟩, from Al's site to Ru's site", "Ru goes 2.38 Å along about ⟨-111⟩, from Ru's site to Al's site"], "saddle, eV": {"r²SCAN": 2.8, "PBEsol": 2.79, "RPBE": 2.58}, "r²SCAN Vineyard prefactor from form 1, THz": 47.0}], "directions": {"in any direction": {"the hops in one period of r²SCAN's route, each in some orientation and sense": [2, 2, 1, 1, 2, 2], "limiting hop": {"r²SCAN": 2, "PBEsol": 2, "RPBE": 2}, "migration barrier, eV": {"r²SCAN": 2.8, "PBEsol": 2.79, "RPBE": 2.58, "spread": "0.21 eV, or 8% of their mean size"}, "each method's limiting saddle over the plain Ru antisite with a vacancy, eV": {"r²SCAN": 1.52, "PBEsol": 1.32, "RPBE": 1.34}, "activation energy, with its formation, eV": {"r²SCAN": 5.89, "PBEsol": 5.74, "RPBE": 5.4, "spread": "0.49 eV, or 9% of their mean size"}, "r²SCAN migration volume": 1.1, "rates": {"r²SCAN unstable mode, i THz": 3.0, "r²SCAN Vineyard prefactor from form 1, in the fixed cell, THz": 47.0, "prefactor with thermal expansion, as used, THz": 74.0, "log10 of the passages over one such saddle each way, per second, over the number of defects in the lowest form": {"100 °C": {"r²SCAN": -23.9, "PBEsol": -23.8, "RPBE": -21.0, "spread": 2.9}, "300 °C": {"r²SCAN": -10.7, "PBEsol": -10.7, "RPBE": -8.8, "spread": 1.9}, "400 °C": {"r²SCAN": -7.1, "PBEsol": -7.0, "RPBE": -5.5, "spread": 1.6}}}, "log10 of the defect's own diffusion coefficient at 300 °C, in cm²/s": {"r²SCAN": -26.5, "PBEsol": -26.5, "RPBE": -24.7}, "limiting saddle, in r²SCAN": {"moving atoms": [{"element": "Al", "off the straight line": 0.02, "neighbours": {"Ru": "1 at 2.57, 1 at 2.59, 1 at 2.64, 1 at 2.69, 1 at 2.78, 1 at 2.84, 1 at 2.98, 1 at 3.14", "Al": "1 at 2.63, 1 at 2.66, 2 at 2.71, 1 at 2.75"}, "Bader charge": 1.49, "Bader volume": 7.7}, {"element": "Ru", "off the straight line": 0.12, "neighbours": {"Ru": "2 at 2.51, 1 at 2.63, 1 at 2.82", "Al": "1 at 2.52, 1 at 2.54, 1 at 2.57, 1 at 2.93, 1 at 3.08"}, "Bader charge": -0.95, "Bader volume": 19.8, "moment": 0.2}], "structure": {"elements, in order": "Al52Ru55", "positions": [[3.0453, -0.1318, -0.0274], [13.4276, -7.4972, 4.4576], [13.4608, -4.4313, 1.4783], [7.4751, -4.4865, 1.4971], [7.4946, -1.4781, 1.4855], [7.479, -1.5014, 4.4791], [7.4623, 1.4665, 1.4804], [7.4688, 1.4822, 4.4729], [16.423, -7.4614, 7.4772], [7.46, 4.4578, 1.4912], [16.4233, -4.4946, 4.4783], [16.406, -1.5068, 1.4808], [10.4256, -4.4336, 1.4814], [10.407, -4.4387, 4.5045], [10.4553, -1.4859, 1.4866], [10.4541, -1.4912, 4.4848], [10.3675, -1.5899, 7.3978], [10.4572, 1.4802, 1.4842], [10.4574, 1.4792, 4.4979], [10.4104, 1.5366, 7.4239], [10.4391, 4.459, 1.4638], [10.4183, 4.426, 4.505], [19.3646, -4.4613, 7.4397], [10.2849, 7.3547, 1.4931], [19.4039, -1.5016, 4.4667], [13.4733, -4.4366, 4.5101], [13.4286, -4.4735, 7.4639], [13.4317, -1.4891, 1.4867], [13.4337, -1.492, 4.4809], [13.5272, -1.5804, 7.3558], [13.427, 1.4844, 1.4856], [13.4285, 1.4772, 4.4877], [13.4975, 1.5357, 7.4101], [13.4178, 4.4488, 1.4902], [13.4622, 4.4537, 4.4798], [13.4591, 4.4867, 7.4348], [13.4887, 7.402, 4.5782], [22.3867, -1.5017, 7.4586], [16.4062, -4.4762, 7.4944], [16.4036, -1.4987, 4.4823], [16.4112, -1.4855, 7.4643], [16.4192, 1.4803, 1.4847], [16.4265, 1.4857, 4.4633], [16.3921, 1.4543, 7.4774], [16.3851, 4.491, 4.422], [16.4196, 4.4424, 7.4574], [16.4086, 7.4594, 7.4567], [19.4036, -1.4971, 7.4522], [19.4244, 1.4579, 4.4441], [19.404, 1.4899, 7.4414], [19.4278, 4.4842, 7.4747], [22.3784, 1.4864, 7.4525], [0.0683, 0.0055, 0.0033], [3.0592, -2.8208, 0.0779], [4.3302, 1.5331, 1.567], [3.4665, -0.6532, 2.4554], [2.99, 3.0039, -0.0028], [5.9846, -5.9642, -0.0028], [5.9516, -2.9561, 0.0536], [5.9114, -2.908, 2.9041], [5.8208, -0.0586, 0.089], [5.968, -0.0171, 2.9619], [5.9847, 0.006, 5.9554], [5.941, 2.9437, 0.0274], [5.9393, 2.955, 2.9698], [5.9823, 5.9525, -0.0108], [9.0177, -6.0076, 0.0504], [9.0121, -5.9979, 2.9555], [8.9476, -2.9851, -0.0077], [8.9447, -2.9811, 2.9807], [8.9245, -3.0146, 5.9535], [8.9465, -0.0065, -0.013], [8.9578, 0.0011, 2.9895], [8.9563, -0.0064, 5.9812], [8.9442, 2.9646, -0.0112], [8.9446, 2.9652, 2.9802], [8.9311, 2.9778, 5.9775], [8.9346, 5.9374, -0.0186], [8.9511, 5.9358, 3.0108], [11.9373, -5.8681, 3.013], [11.9429, -5.9807, 5.9087], [11.9395, -3.0045, -0.0115], [11.9391, -2.9945, 2.9838], [11.9414, -2.9896, 5.9785], [11.9384, -0.0017, -0.0187], [11.944, -0.0041, 2.9947], [11.9419, -0.0138, 6.0853], [11.9397, 2.9906, -0.0144], [11.9324, 2.9759, 2.9944], [11.9462, 2.9793, 5.9961], [11.9125, 5.9065, 3.0217], [11.9294, 5.9487, 5.9408], [14.9257, -5.9801, 5.9648], [14.9344, -2.9905, 2.9864], [14.9664, -3.0137, 5.9629], [14.9339, -0.0047, -0.0038], [14.9391, -0.0031, 2.982], [14.935, -0.0042, 5.9725], [14.9351, 2.9754, 2.9785], [14.9548, 2.9811, 5.9545], [14.9503, 5.9447, 5.9725], [17.8974, -2.984, 5.9706], [17.9271, -0.012, 2.9675], [17.9213, -0.0053, 5.941], [17.9069, 2.9692, 5.9523], [20.8989, -0.0214, 5.9296], [10.6744, -7.5552, 1.6002]]}}}}, "for reference, copper's vacancy, calculated alike": {"migration barrier, eV": {"r²SCAN": 0.81, "PBEsol": 0.82, "RPBE": 0.69}, "activation energy, with its formation, eV": {"r²SCAN": 1.96, "PBEsol": 2.07, "RPBE": 1.68}}, "doubts": ["Some of these results are doubtful; see the notes after them."], "notes_on_the_results": {"doubts": ["The search found other magnetic states, lower by up to 0.22 eV in r²SCAN, 0.04 eV in PBEsol and 0.08 eV in RPBE. Their energies are used, but their structures weren't relaxed again. r²SCAN tends to overstate metals' magnetism.", "Among the single defects, which set the chemical potentials: The search found other magnetic states, lower by up to 0.48 eV in r²SCAN, 0.15 eV in PBEsol and 0.24 eV in RPBE. Their energies are used, but their structures weren't relaxed again. r²SCAN tends to overstate metals' magnetism."]}, "run_times": ["r²SCAN relaxation of the crystal, and its stresses in each functional, in our DFT code (2 atoms): 25 s on 16 vCPUs (AMD EPYC).", "r²SCAN relaxation in our DFT code (108 atoms): 8 s on 16 vCPUs (AMD EPYC).", "r²SCAN single point, with a search for lower electronic states, in our DFT code, 6 runs (107 to 108 atoms): 26 to 40 s each on one H200.", "PBEsol single point, with a search for lower electronic states, in our DFT code, 6 runs (107 to 108 atoms): 12 to 17 s each on one H200.", "RPBE single point, with a search for lower electronic states, in our DFT code, 6 runs (107 to 108 atoms): 14 to 22 s each on one H200.", "r²SCAN vibrations in our DFT code, 4 runs (107 to 108 atoms): 10 to 565 s each on one H200.", "search for forms and paths on a learned potential (107 atoms): 958 s on 16 vCPUs (Intel Xeon).", "r²SCAN single points on proposed structures in our DFT code, 7 runs (107 atoms): 116 to 189 s each on 16 vCPUs (AMD EPYC).", "r²SCAN relaxation in our DFT code, 3 runs (107 atoms): 8 to 12 s each on one H200.", "r²SCAN climbing-image elastic band in our DFT code, 2 runs (107 atoms): 21 to 27 s each on one H200."]}